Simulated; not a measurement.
{"property": "nucleation of a metal on a surface: a small cluster, flat against heaped", "metal": "Mo", "atoms": 5, "substrate": "β-Si₃N₄(10-10) with 4.5 NH₂ and 4.5 NH per nm²", "series": ["Mo clusters on β-Si₃N₄(10-10) with 4.5 NH₂ and 4.5 NH per nm², by the number of atoms", "Clusters of 5 atoms on β-Si₃N₄(10-10) with 4.5 NH₂ and 4.5 NH per nm², by the metal", "Clusters of 5 Mo atoms, by the substrate"], "slab": "The slab was cut from the bulk crystal, with six planes of Si. Its lowest layers are held at the bulk's places, and their cut bonds are capped with H. Its top was annealed with the learned potential PET-MAD-S 1.6, and r²SCAN+rVV10 then chose among several forms. Its cell has 120 atoms.", "method": "Plane-wave PAW DFT, with a dipole correction, a 2×2 k-mesh and 0.03 eV of Gaussian smearing, from which the energies are extrapolated to none. r²SCAN+rVV10 (cutoff 510 eV) chose the structures. PBEsol (510 eV) and rev-vdW-DF2 (510 eV) relaxed those again wherever they give a value, with no wider search. All are on r²SCAN+rVV10's lattice. In the DFT code each final energy had a search for lower electronic states with collinear spins, which doesn't try every magnetic order. There is no spin–orbit, zero-point or thermal term, and no vibrations were calculated. The free atom is in each method's lowest state, which needn't be the real atom's.", "search": "The learned potentials PET-MAD-S v1.6.0 and PET-OMat-S v1.0.0 (with D3) and a third one relaxed 626 random, grown and altered starts, some of them as deep as the lone adatom, and any that split or came within 4.3 Å of its periodic image was dropped. r²SCAN+rVV10 at 450 eV on a 1×1 k-mesh shifted off Γ began to relax 38 of their low structures, and went on with 5, of which 5 had the full settings. A potential also chose some of the relaxations' steps, but every structure here ends on DFT's own forces (at most 0.06 eV/Å, or 0.08 in the other relaxed methods).", "definitions": "A cluster is heaped if an atom sits on top of others, or stands over 1.2 Å above one and clearly further from the slab, so an upright one counts. Any other is called flat, and can be tilted, puckered or even three-dimensional. Either may be a saddle. One under which a bond of the slab has parted counts apart, as reacted. Reactions, alloying and defects weren't searched for. But for their difference, the energies are of the lower of flat and heaped, and a positive binding is a gain.", "known_errors": "This method missed our own marks against measurements. In r²SCAN+rVV10, dimers' binding on metals had a median error of 47% (0.09 eV; always guessing the measured median gives 34%), too strong in 6 of 14, with the right sign in 10 of 11 changes over 0.1 eV. Lone atoms' binding, nearly all on metals, had a median error of 26% (0.53 eV; always guessing the measured median gives 15%), too strong in 21 of 26, with the right sign in 48 of 62 changes over 0.1 eV. Whether the flat cluster of six is the lower gave the observed wetting in 50 of 59 pairs, and wrongly said 'wets' in 9 and 'does not wet' in 0, while guessing that metals alone are wetted gets 50. No nitride, silica or passivated face was among these. A search of twice the effort from another seed, on 25 random pairs of this sort, ended over 0.1 eV lower for 8 of 129 structures and as much higher for 1 (by at most 1.2 eV, or 11% of that one's binding against free atoms). It found 6 forms that the first hadn't, and missed 3. With a denser mesh (and a metal one layer thicker) or a wider sheet, the binding per atom of 12 clusters of four against free atoms moved by at most 0.09 eV (2%). Heaped less flat moved by at most 0.11 eV (10% of its mean size), but for one case whose new search missed the lowest heap, by 2.0 eV.", "doubts": ["Some of these results are doubtful; see the notes after them."], "note": "Its flat form's atoms differ in height by 1.2 Å, so that form isn't a level layer.", "energies_eV": {"heaped less flat, for the whole cluster (positive if flat is lower)": {"r²SCAN+rVV10": -1.81, "PBEsol": -1.82, "rev-vdW-DF2": -1.78}, "binding per atom, against lone adatoms": {"r²SCAN+rVV10": 2.38, "PBEsol": 3.56, "rev-vdW-DF2": 3.3}, "binding of the last atom, against a lone adatom": {"r²SCAN+rVV10": 3.49, "PBEsol": 4.54, "rev-vdW-DF2": 4.22}, "energy per atom over the bulk metal": {"r²SCAN+rVV10": 2.87, "PBEsol": 2.86, "rev-vdW-DF2": 2.73}, "binding per atom, against free atoms": {"r²SCAN+rVV10": 3.12, "PBEsol": 4.26, "rev-vdW-DF2": 4.03}, "binding against two clusters, of 3 and 2 atoms": {"r²SCAN+rVV10": 4.03, "PBEsol": 4.38, "rev-vdW-DF2": 3.97}}, "agreement_on_the_sign": {"heaped less flat, for the whole cluster (positive if flat is lower)": "all 3 methods agree", "binding per atom, against lone adatoms": "all 3 methods agree"}, "structures_in_r²SCAN+rVV10": {"surface_cell_ang": [[11.56, 0.0], [-1.57, 11.45]], "flat": {"shape": "three-dimensional", "raised_atoms": 0, "distances_between_neighbours_ang": [2.21, 2.21, 2.22, 2.24, 2.29, 3.24, 3.26], "each_atom's_nearest_in_the_slab_ang": ["H 2.15, N 2.39", "N 2.29", "N 2.32, H 2.49", "N 2.42, H 2.46, H 2.49", "N 2.35"], "heights_over_the_clean_slab's_highest_atom_but_H_ang": [-0.12, 1.06, 0.79, 0.17, 0.89], "largest_move_of_a_slab_atom_but_H_ang": 0.48, "bader_charge_e": 0.29, "atoms'_Hirshfeld_moments_muB": [0.8, 0.7, 0.0, -0.9, -0.7], "moment_of_the_cell_muB": 0.0, "highest_filled_and_lowest_empty_level_on_the_mesh_from_the_vacuum_eV": [-3.44, -2.48], "binding_within_the_cluster_lifted_off_and_frozen_eV": 9.35, "binding_of_that_frozen_cluster_to_the_slab_eV": 4.42, "distance_to_its_periodic_image_ang": 8.3, "atoms_from_its_middle_ang": ["Mo -1.72 0.53 -0.68", "Mo 1.63 0.56 0.50", "Mo -0.92 -1.41 0.23", "Mo 1.21 -1.45 -0.39", "Mo -0.21 1.77 0.33"], "nearest_slab_atoms_ang": ["H -0.37 -0.49 -2.01", "N 3.06 2.05 -0.49", "N -1.96 -3.35 -0.49", "N 0.53 3.83 -0.53", "N -0.75 0.11 -2.82", "N 1.48 -1.79 -2.77", "H 2.19 -2.47 -2.44", "H -3.25 2.14 -1.86", "H 3.99 1.69 -0.25", "H -0.27 4.43 -0.28", "H 2.92 2.94 -0.02", "H -2.92 -3.27 -0.14", "H -1.49 -4.15 -0.08", "H 1.30 4.20 0.03", "N -2.95 2.04 -2.83", "H -3.86 -1.32 0.01", "H 4.35 -0.48 -0.14"]}, "heaped": {"shape": "three-dimensional", "raised_atoms": 2, "distances_between_neighbours_ang": [2.23, 2.27, 2.28, 2.39, 2.4, 2.5, 2.51, 2.9, 2.9], "each_atom's_nearest_in_the_slab_ang": ["N 2.32", "N 2.28", "N 2.34, N 2.34, H 2.47, H 2.47", "H 3.71", "H 3.56"], "heights_over_the_clean_slab's_highest_atom_but_H_ang": [1.0, 1.08, -0.37, 2.3, 2.31], "largest_move_of_a_slab_atom_but_H_ang": 0.31, "bader_charge_e": 0.15, "atoms'_Hirshfeld_moments_muB": [0.4, 0.4, 0.0, 0.4, 0.4], "moment_of_the_cell_muB": 2.0, "highest_filled_and_lowest_empty_level_on_the_mesh_from_the_vacuum_eV": [-3.16, -2.6], "binding_within_the_cluster_lifted_off_and_frozen_eV": 10.87, "binding_of_that_frozen_cluster_to_the_slab_eV": 4.71, "distance_to_its_periodic_image_ang": 9.5, "atoms_from_its_middle_ang": ["Mo 1.20 1.31 -0.26", "Mo -1.20 -1.32 -0.19", "Mo -0.03 -0.03 -1.64", "Mo 0.79 -0.79 1.04", "Mo -0.75 0.83 1.05"], "nearest_slab_atoms_ang": ["N -2.51 -2.88 -1.22", "N 2.54 2.93 -1.22", "N 1.02 -0.99 -3.49", "N -1.13 0.89 -3.49", "H 1.54 -1.53 -2.80", "H -1.75 1.33 -2.80", "H 3.46 2.73 -0.84", "H 2.18 3.80 -0.84", "H -3.47 -2.69 -0.91", "H -2.17 -3.80 -0.92", "H 3.74 0.32 -0.91", "H -0.13 3.76 -0.87", "H -3.98 -0.55 -0.73", "H -0.04 -4.00 -0.72", "N 1.55 1.81 -3.73", "Si 2.09 0.22 -4.17", "Si -0.09 2.13 -4.17", "Si -2.41 -2.75 -2.96"]}}, "lone_adatom": {"binding_against_the_free_atom_eV": {"r²SCAN+rVV10": 0.73, "PBEsol": 0.69, "rev-vdW-DF2": 0.73}, "in_r²SCAN+rVV10": {"each_atom's_nearest_in_the_slab_ang": ["N 2.50, N 2.50, H 2.70, H 2.73, H 2.86"], "heights_over_the_clean_slab's_highest_atom_but_H_ang": [-0.22], "largest_move_of_a_slab_atom_but_H_ang": 0.08, "bader_charge_e": 0.06, "atoms'_Hirshfeld_moments_muB": [5.3], "moment_of_the_cell_muB": 6.0, "highest_filled_and_lowest_empty_level_on_the_mesh_from_the_vacuum_eV": [-3.02, -1.54]}}, "free_atom's_unpaired_electrons": {"r²SCAN+rVV10": 6.0, "PBEsol": 6.0, "rev-vdW-DF2": 6.0, "HSE06+D3(BJ)": 6.0}, "bulk_metal_cohesive_energy_eV": {"r²SCAN+rVV10": 5.99, "PBEsol": 7.12, "rev-vdW-DF2": 6.76}, "clean_slab_in_r²SCAN+rVV10": {"band_edges_from_the_vacuum_on_a_2x2_mesh_through_Gamma_eV": [-4.8, -0.71]}, "other_runs": "Those of the lone adatom, the clean slab and the other references are in this pair's record of two atoms, and each smaller cluster's in its own.", "notes_on_the_results": {"doubts": ["Under the lone adatom, a slab atom over 4.5 Å away moved by 0.9 Å, so its energy may include a change of the surface itself.", "Under the flat cluster of 4, a slab atom over 4.5 Å away moved by 1.2 Å, so its energy may include a change of the surface itself.", "Under the heaped cluster of 4, a slab atom over 4.5 Å away moved by 1.3 Å, so its energy may include a change of the surface itself.", "With 1, 3 and 4 Mo a reacted structure lies lower in r²SCAN+rVV10, so the intact ones that the energies use are only metastable."]}, "run_times": ["relaxations with a learned potential, and not DFT, 4 runs (125 atoms): 2 to 61 s each on one shared H100.", "search for a cluster's structures on the learned potential PET-MAD-S v1.6.0 (125 atoms): 1,410 s on 8 vCPUs (AMD EPYC).", "search for a cluster's structures on the learned potential PET-OMat-S v1.0.0 (125 atoms): 1,219 s on 8 vCPUs (AMD EPYC).", "r²SCAN+rVV10 points of a first look at a cluster (first steps chosen on PET-MAD-S v1.6.0, corrected to them), in the DFT code, 6 runs (125 atoms): 265 to 1,267 s each on 8 vCPUs (AMD EPYC, Intel Xeon).", "r²SCAN+rVV10 points of a first look at a cluster (first steps chosen on PET-OMat-S v1.0.0, corrected to them), in the DFT code, 11 runs (125 atoms): 235 to 1,313 s each on 8 vCPUs (AMD EPYC, Intel Xeon).", "r²SCAN+rVV10 points of a first look at a cluster, in the DFT code, 6 runs (125 atoms): 240 to 338 s each on 8 vCPUs (AMD EPYC).", "r²SCAN+rVV10 points that relax a cluster (first steps chosen on PET-OMat-S v1.0.0, corrected to them), in the DFT code, 2 runs (125 atoms): 241 to 387 s each on 8 vCPUs (AMD EPYC).", "r²SCAN+rVV10 points that relax a cluster, in the DFT code (125 atoms): 198 s on 8 vCPUs (AMD EPYC).", "r²SCAN+rVV10 points that relax a cluster (first steps chosen on PET-MAD-S v1.6.0, corrected to them), in the DFT code (125 atoms): 693 s on 8 vCPUs (Intel Xeon).", "r²SCAN+rVV10 points that relax a cluster, with the search for lower states (first steps chosen on PET-OMat-S v1.0.0, corrected to them), in the DFT code, 2 runs (125 atoms): 739 to 893 s each on 16 vCPUs (AMD EPYC).", "r²SCAN+rVV10 points that relax a cluster, with the search for lower states (first steps chosen on PET-MAD-S v1.6.0, corrected to them), in the DFT code (125 atoms): 677 s on 16 vCPUs (AMD EPYC).", "r²SCAN+rVV10 points that relax a cluster, with the search for lower states, in the DFT code (125 atoms): 595 s on 16 vCPUs (AMD EPYC).", "search for a cluster's structures at the lone adatom's depth, on the learned potential PET-MAD-S v1.6.0, 3 runs (125 atoms): 357 to 540 s each on 16 vCPUs (AMD EPYC, Intel Xeon).", "search for a cluster's structures at the lone adatom's depth, on the learned potential PET-OMat-S v1.0.0, 3 runs (125 atoms): 311 to 544 s each on 16 vCPUs (AMD EPYC).", "r²SCAN+rVV10 points of a first look at a cluster (first steps chosen on PET-MAD-S v1.6.0, corrected to them), in the DFT code, 8 runs (125 atoms): 26 to 61 s each on one H100.", "r²SCAN+rVV10 points of a first look at a cluster (first steps chosen on PET-OMat-S v1.0.0, corrected to them), in the DFT code, 7 runs (125 atoms): 24 to 43 s each on one H100.", "r²SCAN+rVV10 points that relax a cluster (first steps chosen on PET-OMat-S v1.0.0, corrected to them), in the DFT code (125 atoms): 52 s on one H100.", "r²SCAN+rVV10 points that relax a cluster, with the search for lower states (first steps chosen on PET-OMat-S v1.0.0, corrected to them), in the DFT code (125 atoms): 114 s on one H100.", "PBEsol points that relax a cluster, with the search for lower states (first steps chosen on PET-OMat-S v1.0.0, corrected to them), in the DFT code (125 atoms): 49 s on one H100.", "rev-vdW-DF2 points that relax a cluster, with the search for lower states (first steps chosen on PET-OMat-S v1.0.0, corrected to them), in the DFT code (125 atoms): 48 s on one H100.", "r²SCAN+rVV10 single points of a cluster lifted off its slab, with the search for lower states, in the DFT code (5 atoms): 20 s on one H100.", "PBEsol points that relax a cluster, with the search for lower states (first steps chosen on PET-MAD-S v1.6.0, corrected to them), in the DFT code (125 atoms): 507 s on 16 vCPUs (AMD EPYC).", "rev-vdW-DF2 points that relax a cluster, with the search for lower states (first steps chosen on PET-MAD-S v1.6.0, corrected to them), in the DFT code (125 atoms): 554 s on 16 vCPUs (AMD EPYC).", "r²SCAN+rVV10 single points of a cluster lifted off its slab, with the search for lower states, in the DFT code (5 atoms): 335 s on 8 vCPUs (AMD EPYC)."]}